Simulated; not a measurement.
{"formula": "La5Ni6Al11", "space_group": "Cmmm", "property": "orbital make-up of the electronic states", "method": {"name": "r²SCAN, with Löwdin's projections of the states", "program": "our DFT code", "known_error": "In our tests on 61 crystals, our DFT code and VASP agreed within 0.05 eV on a centre and 1 point on a share nine times in ten, but another choice of orbitals often changes a share by 10 to 60% of itself, and typically moves a centre by 0.1 eV, or by 0.3 for an early metal's d and 0.7 for a metal's p."}, "notes": ["Our DFT code projects the states on free atoms' orbitals, made orthogonal by Löwdin's method, and our own script averages over energy, so counts and shares are approximate.", "A shell's centre is the mean energy of the middle 80% of its filled states, over all its element's atoms, and its marks are the means around their 10% and 90% points. Its count includes its share of the bonds, so a formally empty shell has one too.", "Energies are from the Fermi level, and states are counted down to −12 eV, or −17 for La 5d and Al 3p. A shell may have gaps between its marks, so its centre is a mean and needn't be a level. Weight in a distant band can pull a mark far out, and the centre too.", "Densities of states are of both spins, and are converged to about 5%, except beside narrow peaks and in dips. Those at the Fermi level are averaged over about 0.1 eV, so beside a steep edge they take in its tail.", "The rest of the states lies in shells that aren't named, such as most elements' outer s, or in no orbital, as between the atoms. Most metals' empty p shells aren't projected on, so their neighbours' counts and shares take in part of that weight.", "The d shell of La is wide enough to take in part of the neighbours' states, so its weight in the filled states and at the Fermi level can be too high.", "The f shell of La is empty in the free atom, so its count is mixed in from other states, and its weight in the filled states and at the Fermi level depends much on the projection."], "structure": {"cell": {"a": 13.814, "b": 14.17, "c": 4.19}, "sites": [["La", "2a", 0, 0, 0], ["La", "8q", 0.1428, 0.3249, 0.5], ["Ni", "4i", 0, 0.4102, 0], ["Ni", "8q", 0.0893, 0.1364, 0.5], ["Al", "2c", 0.5, 0, 0.5], ["Al", "4g", 0.3387, 0, 0], ["Al", "4h", 0.199, 0, 0.5], ["Al", "4i", 0, 0.2185, 0], ["Al", "8p", 0.1859, 0.1394, 0]], "relaxed_in": "r²SCAN", "starting_structure": "a guess, made by putting other elements into another crystal's structure, and relaxing or resizing it with learned potentials"}, "values": {"filled_shells": {"La 5d": {"electrons_per_atom": 2.4, "centre_eV": -2.64, "lower_mark_eV": -6.0, "upper_mark_eV": -0.6}, "La 4f": {"electrons_per_atom": 0.2, "centre_eV": -1.76, "lower_mark_eV": -3.9, "upper_mark_eV": -0.4}, "Ni 3d": {"electrons_per_atom": 8.9, "centre_eV": -2.24, "lower_mark_eV": -3.2, "upper_mark_eV": -1.3}, "Al 3p": {"electrons_per_atom": 2.2, "centre_eV": -3.03, "lower_mark_eV": -6.9, "upper_mark_eV": -0.7}}, "states_at_the_fermi_level_per_eV_per_atom": 0.37, "mean_states_per_eV_per_atom_in_ranges_from_the_fermi_level": {"−1.5 to 0 eV": 0.58, "−0.3 to 0 eV": 0.31, "0 to 0.3 eV": 0.45, "0 to 1.5 eV": 0.56}, "shares_at_the_fermi_level_percent": {"Al 3p": 32, "La 5d": 29, "Ni 3d": 20, "La 4f": 3, "the rest": 17}, "states_at_the_fermi_level_per_eV_per_atom_of_its_element": {"La 5d": 0.47, "La 4f": 0.052, "Ni 3d": 0.27, "Al 3p": 0.24}}, "ground_state": {"method": "r²SCAN", "program": "our DFT code", "energy_above_hull_meV_per_atom": 65, "magnetic_order": "none"}, "notes_on_the_results": {"notes": ["Within 1.5 eV of the Fermi level the density of states, per eV and atom and averaged over about 0.1 eV, is highest (0.97) at the lower end of that range. Within 1.5 eV of the Fermi level it is lowest (0.29) at −0.20 eV."]}, "run_times": {"this_property": ["Our DFT code, r²SCAN single point with density of states (22 atoms, 144 k-points, 784-point k-mesh for the density of states): 66 s on 16 vCPUs (Intel Xeon)."]}}